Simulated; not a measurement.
{"formula": "BaHg2F8", "space_group": "C2", "property": "magnetic ground state among collinear orders", "method": {"name": "r²SCAN", "program": "dft", "known_error": "On insulators without a U in our tests, it told rightly whether a magnet has a net moment or is an antiferromagnet in 124 of 135, missed measured ordered moments by 0.4 μB on average, and gave an order to 9 of 22 that really have none. Its competing phases and elements may have used any of our builds. Put on one zero, their energies agreed within 0.13 meV per atom in nine of ten, but about one magnetic run in fifty ended in another state."}, "notes": ["The moments are spins alone, and a site's is that within a sphere whose radius is about 0.4 of its atom's shortest bond.", "A label such as F1 counts that element's sites, in the structure's order.", "The values with spin–orbit coupling rest on a further run, with no atom moved and the spins started along c. All the others leave it out."], "caution": "Some of these results are doubtful; see the notes after them.", "values": {"magnetic_order": "antiferromagnetic", "kind_of_order_is_decided_in_this_method": true, "net_moment_μB_per_formula_unit": 0.0, "site_moments_μB": {"Hg": [0.33, -0.33], "F1": [0.18, -0.18], "F2": [0.18, -0.18], "F3": [0.16, -0.16], "F4": [0.14, -0.14]}, "with_spin_orbit": {"sizes_of_spin_moments_μB": {"Hg": 0.33, "F": 0.16}}, "without_it_on_the_same_k_points": {"sizes_of_spin_moments_μB": {"Hg": 0.33, "F": 0.16}}, "list_of_orders": [{"order": "the ground state's order (spins opposed in none of the Hg–Hg pairs at 3.82 Å, none at 4.04 Å and 1/3 at 4.96 Å)", "energy_meV_per_magnetic_atom": -2.4}, {"order": "spins opposed in all of the Hg–Hg pairs at 3.82 Å, none at 4.04 Å and 2/3 at 4.96 Å", "energy_meV_per_magnetic_atom": -0.5}, {"order": "parallel spins", "energy_meV_per_magnetic_atom": 0}, {"order": "spins opposed in all of the Hg–Hg pairs at 3.82 Å, none at 4.04 Å and all at 4.96 Å", "energy_meV_per_magnetic_atom": 0.3}]}, "structure": {"cell": {"a": 13.114, "b": 5.331, "c": 4.956, "beta": 103.15}, "sites": [["Ba", "2a", 0, 0, 0], ["Hg", "4c", 0.192, 0.5732, 0.6974], ["F", "4c", 0.0571, 0.4225, 0.7763], ["F", "4c", 0.1026, 0.89, 0.5872], ["F", "4c", 0.1714, 0.2707, 0.2983], ["F", "4c", 0.204, 0.7821, 0.1589]], "relaxed_in": "r²SCAN", "starting_structure": "a guess, made by putting other elements into another crystal's structure, and relaxing or resizing it with learned potentials"}, "ground_state": {"method": "r²SCAN", "program": "dft", "energy_above_hull_meV_per_atom": 0}, "notes_on_the_results": {"notes": ["By their coarse meshes of k-points, the list's energies can be several meV off.", "Learned potentials relaxed some other structures of this formula and put them higher, and DFT didn't calculate them, so one may still be lower.", "Spins are parallel out to 4.04 Å, and opposed in 1/3 of the Hg–Hg pairs at 4.96 Å and in none at 5.33 Å. The spins form (100) layers 1.5 to 4.9 Å apart, two up and two down.", "This is the lowest state found from ten collinear starts. The list's distances and energies, per Hg, are from rougher runs with fewer k-points, on the structure relaxed from parallel spins. With the full k-points, and relaxed only where that promised a gain, this state lies 2.4 meV per Hg below parallel spins. Relaxing this order promised next to no gain, so its structure is the one to which the parallel start relaxed. The list leaves out further states, from +0.7 up.", "At its size, the gap in r²SCAN is typically 20 to 40% too narrow, by our tests, and can be under half the real one."]}}